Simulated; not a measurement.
{"formula": "YSiBO5", "space_group": "P3_1", "property": "effective masses", "method": {"name": "r²SCAN without spin–orbit coupling or phonons, as the bare bands' conductivity masses, averaged over each edge's carriers at 300 K", "program": "The DFT code and BoltzTraP2 26.3.1"}, "notes": ["A carrier's mass is the harmonic mean over directions.", "The distance to the next band is the least at one k-point, among the states within 0.1 eV of the edge.", "A density-of-states mass gives the effective density of states at 300 K, and can lie under the conductivity mass where a band isn't parabolic.", "The remaining notes are on the crystal's structure and ground state.", "The gap in r²SCAN is typically 20 to 30% too narrow, by our tests."], "caution": "Some of these results are doubtful; see the notes after them.", "values": {"electron_mass_mₑ": 3.1, "electron_masses_by_direction_mₑ": {"in the ab plane": 3.4, "along c": 2.6}, "electron_density_of_states_mass_mₑ": 2.5, "effective_density_of_conduction_states_at_300_K_per_cm3": 1e+20, "conduction_bottom_at": "Γ", "distance_to_the_next_conduction_band_eV": 0.0, "hole_mass_mₑ": 2.7, "hole_masses_by_direction_mₑ": {"in the ab plane": 34, "along c": 0.97}, "hole_density_of_states_mass_mₑ": 8.3, "effective_density_of_valence_states_at_300_K_per_cm3": 6e+20, "valence_top_at": "K", "distance_to_the_next_valence_band_eV": 0.5}, "structure": {"cell": {"a": 6.661, "c": 6.535}, "sites": [["Y", "3a", 0.0011, 0.4217, 0], ["Si", "3a", 0.001, 0.4265, 0.4972], ["B", "3a", 0.1183, 0.1005, 0.3655], ["O", "3a", 0.0749, 0.0149, 0.5719], ["O", "3a", 0.1424, 0.3376, 0.3482], ["O", "3a", 0.1501, 0.613, 0.67], ["O", "3a", 0.359, 0.1615, 0.3066], ["O", "3a", 0.5189, 0.3803, 0.6622]], "relaxed_in": "r²SCAN", "starting_structure": "a guess, made by putting other elements into another crystal's structure, and relaxing or resizing it with learned potentials"}, "ground_state": {"method": "r²SCAN", "program": "dft", "energy_above_hull_meV_per_atom": 18, "magnetic_order": "none"}, "notes_on_the_results": {"notes": ["The remaining notes are on the crystal's structure and ground state.", "Learned potentials relaxed some other structures of this formula and put them higher, and DFT didn't calculate them, so one may still be lower."], "on_the_method": {"known_error": "We have no test on bands as narrow as its electrons', whose masses depend strongly on the functional, and whose real carriers often hop as small polarons, while in our tests the holes' masses of nine semiconductors were 13% off HSE06's."}}, "run_times": {"this_property": ["r²SCAN single point with band energies, 5 runs (24 atoms, 4×4×4 k-mesh): from 14 s (bands at 55 k-points) to 40 s (bands at 320 k-points) on 16 vCPUs (AMD EPYC), summing to 2.3 min.", "r²SCAN single point with band energies (24 atoms, 4×4×4 k-mesh, bands at 1 k-point): 19 s on 4 vCPUs (AMD EPYC).", "BoltzTraP2, band interpolation and Boltzmann transport (24 atoms, 5 bands, 555 irreducible k-points): 8 s on 4 vCPUs (AMD EPYC).", "Together these used 38 vCPU-minutes."]}}